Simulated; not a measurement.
{"formula": "Fr3P2", "space_group": "C2/c", "property": "magnetic ground state among collinear orders", "method": {"name": "r²SCAN+rVV10", "program": "dft", "known_error": "On metals with no moment on V to Ni or in an f shell in our tests, it told rightly whether a magnet has a net moment or is an antiferromagnet in 4 of 7, gave moments to 7 of 18 that have no magnetic order, and made weak magnets' moments several times too large."}, "notes": ["The moments are spins alone, and a site's is that within a sphere whose radius is about 0.4 of its atom's shortest bond.", "The values with spin–orbit coupling rest on a further run, with no atom moved and the spins started along c. All the others leave it out.", "Nearly all the compounds of Fr from which the hull is built are copies of like elements' compounds, so a missing competing phase is likelier than usual."], "caution": "Some of these results are doubtful; see the notes after them.", "structure": {"cell": {"a": 9.258, "b": 9.531, "c": 9.301, "beta": 104.55}, "sites": [["Fr", "4e", 0, 0.1766, 0.25], ["Fr", "8f", 0.2044, 0.4589, 0.9724], ["P", "8f", 0.0763, 0.1982, 0.6797]], "relaxed_in": "r²SCAN+rVV10", "starting_structure": "a guess, made by putting other elements into a structure that a learned potential had relaxed, and scaling its cell"}, "values": {"magnetic_order": "ferromagnetic", "kind_of_order_is_decided_in_this_method": false, "net_moment_μB_per_formula_unit": 1.0, "magnetisation_T": 0.059, "site_moments_μB": {"P": 0.15}, "spin_polarisation_at_fermi_level_percent": -100, "whole_band_gap_of_the_insulating_spin_eV": 1.04, "with_spin_orbit": {"sizes_of_spin_moments_μB": {"P": 0.15}, "net_spin_moment_μB_per_formula_unit": 0.99}, "without_it_on_the_same_k_points": {"sizes_of_spin_moments_μB": {"P": 0.15}, "net_spin_moment_μB_per_formula_unit": 1.0}, "list_of_orders": [{"order": "parallel spins", "energy_meV_per_magnetic_atom": 0}, {"order": "no moments", "energy_meV_per_magnetic_atom": 32}]}, "ground_state": {"method": "r²SCAN+rVV10", "program": "dft", "energy_above_hull_meV_per_atom": 5}, "notes_on_the_results": {"notes": ["A rougher run with slight opposed spins ended close enough in energy to parallel spins that those may not be the lowest, so the kind of order isn't decided.", "By their coarse meshes of k-points, the list's energies can be several meV off.", "The polarisation is averaged over about 0.1 eV, and is negative since it favours the minority spin.", "DFT often gives a metal weak moments that the real one lacks, so this one's may not be real.", "This is the lowest state found from 11 collinear starts. The list's distances and energies, per P, are from rougher runs with fewer k-points, on the structure relaxed from parallel spins. With the two compared states relaxed and with the full k-points, the best other state lies 31 meV per P higher. One rougher run, whose opposed spins are slight within the atomic spheres, ended 11.1 meV per P above parallel spins, and isn't counted among the other states. So parallel spins may lead by less or not at all.", "It is a half-metal, with its gap in the majority spin."]}}